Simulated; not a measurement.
{"material": "P-31m BaSb₂O₆(11-20) on Fm-3m LiI(100)", "family": "junctions of semiconductors and insulators", "design": {"substrate": "LiI", "film": "BaSb2O6", "fit": 1}, "method": "One abrupt interface between two stoichiometric slabs in vacuum, at 0 K, with the film strained to the substrate. Indices are on the axes of each space group's standard setting. Each crystal was relaxed beforehand in r²SCAN+rVV10 in VASP. The learned potential PET-MAD ranked its faces and endings, and with D3 chose the arrangement, and but for magnetic metals and some other magnets set the film's thinning and inner displacements and each slab's far face, which DFT holds as they are. r²SCAN+rVV10 in our DFT code (PAW, 480 eV, dipole correction) relaxed up to 6 Å on each side of the interface, and the same atoms of each slab alone, for up to three pairs of endings. The values are those of the pair with the highest work of separation less the cost of its two cuts, which is the potential's less what the bare slabs gain in DFT. Band edges are those of the unstrained bulk crystals in HSE06, plus any spin–orbit shift from r²SCAN in VASP, lined up by the atoms' potentials in each slab's middle, and followed to the interface along any field there.", "check_against_measurements": {"summary": "The valence offsets were compared with published measurements on 103 pairs, whatever face was measured, and the conduction offsets on 40, many of them derived from measured gaps. They were 0.91 and 0.93 eV off (root mean square). Half of the valence offsets were within 0.38 eV, but 19 missed by over 1 eV, and the worst by 3.9 eV. Sorted afterwards, those with a face that is said to be made neutral by a partly filled plane, or with a warning of a field, did no better than predicting no change, and those with a gap of over 6 eV were about 1.2 eV off. The work and the dipole are unchecked. About a fifth of the library was added after this comparison: most of its magnets, ordered alloys and semimetals, every crystal of over 24 atoms, and those with Pr, Nd or a noble gas.", "properties": {"valence offset": {"bar": "missed, with a mean error in a change of 0.92 eV, against a bar of 0.35 and 1.76 for predicting no change", "least_change_taken_as_resolved": "0.95 eV"}, "conduction offset": {"bar": "missed, with a mean error in a change of 0.70 eV, against a bar of 0.35 and 1.42 for predicting no change", "least_change_taken_as_resolved": "0.95 eV"}}}, "known_limit": "Our DFT code often warns that a k-mesh, which is shifted off Γ, lacks the crystal's symmetry. For 107 bulk crystals with that warning, the HSE06 gaps were within 0.1 eV of VASP's. Its effect on the slabs is untested.", "warnings": ["Nothing tests how far the two crystals would react in time, or whether this interface could be grown. Other faces, endings or oxygen contents can give very different values."], "caution": "Some of these results are doubtful; see the notes after them.", "substrate": {"formula": "LiI", "space_group": "Fm-3m", "lattice_lengths_A": [5.97, 5.97, 5.97], "face": "(100)", "cells_in_the_ending": 1, "outer_planes_before_relaxing": "LiI, LiI at 3.0 Å", "on_the_relaxed_bare_face": "each element's outermost atom lies at a depth of 0.0 Å for I and 0.3 Å for Li", "hse06_gap_eV": 4.96, "r2scan_rvv10_gap_without_spin_orbit_coupling_eV": 4.96, "spin_orbit_coupling_included": true, "bare_ionisation_energy_eV": 6.15, "bare_electron_affinity_eV": 1.19}, "film": {"formula": "BaSb2O6", "space_group": "P-31m", "lattice_lengths_A": [5.313, 5.313, 5.758], "face": "(11-20)", "cells_in_the_ending": 1, "outer_planes_before_relaxing": "O₂, O at 0.4 Å, BaSb₂ at 1.0 Å, O at 1.6 Å", "on_the_relaxed_bare_face": "each element's outermost atom lies at a depth of 0.0 Å for O, 1.1 Å for Sb and 1.1 Å for Ba", "note": "The lattice lengths are the unstrained crystal's, and the bare levels the strained film's.", "hse06_gap_eV": 4.87, "r2scan_rvv10_gap_without_spin_orbit_coupling_eV": 3.77, "spin_orbit_coupling_included": true, "bare_ionisation_energy_eV": 8.6, "bare_electron_affinity_eV": 3.74}, "fit": "2 cells of BaSb₂O₆(11-20) on 6 of LiI(100), with [0001] along [001], in 106.9 Å² and 210 atoms; the film is strained by +3.7% and −2.7% in the plane and +0.4% along its normal", "values": {"valence_offset_eV": -3.1, "conduction_offset_eV": -3.2, "work_of_separation_J_per_m2": 0.64, "shortest_distance_across_A": 1.87, "interface_dipole_eV": -0.65, "alignment": "staggered (type II), with the lower conduction edge in BaSb₂O₆ and the higher valence edge in LiI"}, "standard_errors": {}, "definitions": {"valence_offset_eV": "The film's valence edge less the substrate's.", "conduction_offset_eV": "The film's conduction edge less the substrate's.", "work_of_separation_J_per_m2": "The energy to part the interface into two relaxed slabs, with the film still strained.", "shortest_distance_across_A": "The shortest distance between an atom of the substrate and one of the film.", "interface_dipole_eV": "How far joining raises the film's levels against the substrate's, from where a common vacuum level puts them."}, "search": ["the learned potential PET-MAD, with D3's dispersion, relaxed 32 placings, and has a work of separation of 0.68 J/m² for this one", "LiI ends, before relaxing and in one cell of its face, in LiI, LiI at 3.0 Å", "BaSb₂O₆ ends, before relaxing and in one cell of its face, in O₂, O at 0.4 Å, BaSb₂ at 1.0 Å, O at 1.6 Å"], "other_endings": [], "bonding": "shortest distance across 1.87 Å (O–Li, the film's atom first); contacts within 1.17 times their covalent radii and 0.7 Å of both atoms' shortest: O–Li 4.7 per nm² at 1.87–2.00 Å, Ba–I 3.7 per nm² at 3.56–3.65 Å", "structure": {"cell_A": [[4.222, 4.222, 0.0], [-12.665, 12.665, 0.0], [0.0, 0.0, 51.2]], "symbols": "Li I Li I Li I Li I Li I Li I Li I Li I Li I Li I Li I Li I Li I Li I Li I Li I Li I Li I Li I Li I Li I Li I Li I Li I Li I Li I Li I Li I Li I Li I Li I Li I Li I Li I Li I Li I Li I Li I Li I Li I Li I Li I O O O Ba Sb Sb O O O O O O Ba Sb Sb O O O O O O Ba Sb Sb O O O O O O Ba Sb Sb O O O O O O Ba Sb Sb O O O O O O Ba Sb Sb O O O O O O Ba Sb Sb O O O O O O Ba Sb Sb O O O O O O Ba Sb Sb O O O O O O Ba Sb Sb O O O O O O Ba Sb Sb O O O O O O Ba Sb Sb O O O O O O Ba Sb Sb O O O O O O Ba Sb Sb O O O", "substrate_atoms": 84, "positions_from_the_learned_potential_A": [[-8.44, 8.44, 6.79], [-6.33, 10.55, 6.52], [-6.32, 10.56, 9.45], [-8.44, 8.44, 9.58], [-4.22, 12.66, 12.5], [-6.33, 10.55, 12.5], [-6.33, 10.55, 15.48], [-4.22, 12.66, 15.48], [-4.22, 12.66, 18.47], [-6.33, 10.55, 18.47], [-6.3, 10.55, 21.54], [-8.42, 8.44, 21.43], [-8.4, 8.58, 24.63], [-6.37, 10.68, 24.52], [-8.44, 12.67, 6.79], [-10.55, 10.55, 6.52], [-10.54, 10.56, 9.45], [-8.44, 12.66, 9.58], [-8.44, 12.66, 12.5], [-6.33, 14.78, 12.5], [-6.33, 14.78, 15.48], [-8.44, 12.66, 15.48], [-8.44, 12.66, 18.47], [-6.33, 14.78, 18.47], [-10.51, 10.6, 21.42], [-8.41, 12.7, 21.35], [-8.28, 12.81, 24.17], [-10.46, 10.64, 24.2], [-4.22, 4.22, 6.79], [-2.11, 6.33, 6.52], [-2.1, 6.34, 9.45], [-4.22, 4.22, 9.58], [0.0, 8.44, 12.5], [-2.11, 6.33, 12.5], [-2.11, 6.33, 15.48], [-4.22, 4.22, 15.48], [0.0, 8.44, 18.47], [-2.11, 6.33, 18.47], [-2.1, 6.33, 21.4], [-4.21, 4.23, 21.37], [-4.1, 4.31, 24.84], [-2.02, 6.41, 24.16], [-4.22, 8.44, 6.79], [-6.33, 6.33, 6.52], [-6.32, 6.34, 9.45], [-4.22, 8.44, 9.58], [-4.22, 8.44, 12.5], [-2.11, 10.55, 12.5], [-2.11, 10.55, 15.48], [-4.22, 8.44, 15.48], [-4.22, 8.44, 18.47], [-2.11, 10.55, 18.47], [-2.13, 10.5, 21.58], [-4.29, 8.45, 21.42], [-4.24, 8.1, 24.4], [-2.27, 10.4, 24.52], [-12.66, 12.67, 6.79], [-10.55, 14.77, 6.52], [-10.54, 14.78, 9.45], [-12.66, 12.66, 9.58], [4.22, 4.22, 12.5], [2.11, 2.11, 12.5], [2.11, 2.11, 15.48], [0.0, 0.0, 15.48], [4.22, 4.22, 18.47], [2.11, 2.11, 18.47], [2.12, 2.14, 21.54], [-0.0, 0.02, 21.43], [-12.5, 12.69, 24.63], [-10.42, 14.73, 24.52], [0.01, 4.22, 6.79], [-2.11, 2.11, 6.52], [-2.1, 2.12, 9.45], [0.0, 4.22, 9.58], [0.0, 4.22, 12.5], [2.11, 6.33, 12.5], [2.11, 6.33, 15.48], [-0.0, 4.22, 15.48], [-0.0, 4.22, 18.47], [2.11, 6.33, 18.47], [2.06, 6.31, 21.58], [0.01, 4.15, 21.42], [-0.31, 4.18, 24.41], [1.98, 6.16, 24.53], [-10.78, 14.31, 44.68], [-6.79, 10.31, 44.68], [-8.41, 12.69, 43.9], [-4.43, 10.33, 43.59], [-8.22, 10.73, 43.59], [-10.36, 12.88, 43.59], [-10.21, 10.89, 43.62], [-8.5, 8.94, 42.64], [-12.15, 12.59, 42.64], [-7.49, 11.17, 41.82], [-9.92, 13.6, 41.82], [-5.66, 9.1, 41.58], [-7.35, 13.74, 41.23], [-11.71, 13.57, 40.93], [-7.53, 9.38, 40.94], [-7.29, 7.47, 40.41], [-11.62, 11.87, 39.91], [-9.22, 9.47, 39.91], [-10.8, 14.23, 39.28], [-6.86, 10.3, 39.28], [-8.83, 12.27, 38.89], [-4.35, 10.41, 38.25], [-8.56, 10.4, 38.26], [-10.69, 12.53, 38.26], [-10.42, 10.66, 37.62], [-8.45, 8.69, 37.23], [-12.39, 12.63, 37.23], [-7.64, 11.07, 36.61], [-10.03, 13.47, 36.62], [-5.66, 9.1, 36.22], [-7.51, 13.57, 35.58], [-11.73, 13.56, 35.59], [-7.53, 9.36, 35.59], [-7.26, 7.5, 34.95], [-11.61, 11.86, 34.56], [-9.23, 9.46, 34.56], [-10.8, 14.23, 33.94], [-6.86, 10.3, 33.95], [-8.83, 12.27, 33.56], [-4.35, 10.41, 32.92], [-8.56, 10.4, 32.92], [-10.69, 12.53, 32.92], [-10.42, 10.66, 32.28], [-8.34, 8.68, 31.91], [-12.41, 12.75, 31.91], [-7.66, 11.07, 31.24], [-10.02, 13.43, 31.24], [-5.59, 9.19, 30.84], [-7.62, 13.47, 30.02], [0.94, 0.94, 30.25], [-7.48, 9.36, 30.25], [-7.05, 7.58, 29.46], [-11.84, 11.84, 29.34], [-9.24, 9.26, 29.34], [-10.71, 14.02, 28.54], [-7.07, 10.38, 28.54], [-9.01, 12.07, 27.52], [2.01, 3.99, 27.57], [-8.84, 10.09, 27.6], [-11.0, 12.24, 27.6], [-6.6, 14.48, 27.47], [-8.47, 8.64, 26.51], [-12.45, 12.62, 26.51], [-4.45, 7.98, 44.68], [-0.45, 3.97, 44.68], [-2.08, 6.35, 43.9], [1.9, 4.0, 43.59], [-1.88, 4.4, 43.59], [-4.03, 6.55, 43.59], [-3.88, 4.55, 43.62], [-2.17, 2.61, 42.64], [-5.82, 6.26, 42.64], [-1.16, 4.84, 41.82], [-3.59, 7.27, 41.82], [0.67, 2.77, 41.58], [-1.02, 7.41, 41.23], [-5.38, 7.23, 40.93], [-1.19, 3.05, 40.94], [-0.96, 1.14, 40.41], [-5.29, 5.53, 39.91], [-2.89, 3.14, 39.91], [-4.47, 7.9, 39.28], [-0.53, 3.97, 39.28], [-2.5, 5.93, 38.89], [1.99, 4.07, 38.25], [-2.23, 4.07, 38.26], [-4.36, 6.2, 38.26], [-4.09, 4.33, 37.62], [-2.12, 2.36, 37.23], [-6.06, 6.3, 37.23], [-1.31, 4.74, 36.61], [-3.69, 7.14, 36.62], [0.67, 2.77, 36.22], [-1.18, 7.24, 35.58], [-5.39, 7.23, 35.59], [-1.19, 3.03, 35.59], [-0.93, 1.16, 34.95], [-5.28, 5.53, 34.56], [-2.89, 3.13, 34.56], [-4.47, 7.9, 33.94], [-0.53, 3.97, 33.95], [-2.5, 5.93, 33.56], [1.99, 4.07, 32.92], [-2.23, 4.07, 32.92], [-4.36, 6.2, 32.92], [-4.09, 4.33, 32.28], [-2.14, 2.44, 31.74], [-5.98, 6.28, 31.74], [-1.28, 4.83, 31.33], [-3.6, 7.14, 31.33], [0.77, 2.83, 30.84], [-1.06, 7.38, 30.25], [-5.21, 7.32, 30.2], [-1.1, 3.21, 30.2], [-0.85, 1.38, 29.47], [-5.03, 5.78, 28.89], [-2.64, 3.4, 28.89], [-3.98, 8.12, 28.87], [-0.3, 4.44, 28.87], [-2.04, 6.39, 27.98], [-4.44, 10.43, 27.56], [-1.77, 4.5, 27.49], [-3.92, 6.65, 27.49], [-3.58, 4.84, 26.66], [-0.44, 4.11, 26.25], [-4.33, 7.97, 26.25]], "relaxed_positions_A": [[-8.44, 8.44, 6.79], [-6.33, 10.55, 6.52], [-6.32, 10.56, 9.45], [-8.44, 8.44, 9.58], [-4.22, 12.66, 12.5], [-6.33, 10.55, 12.5], [-6.33, 10.55, 15.48], [-4.22, 12.66, 15.48], [-4.22, 12.66, 18.47], [-6.33, 10.55, 18.47], [-6.31, 10.56, 21.45], [-8.41, 8.42, 21.49], [-8.4, 8.59, 24.64], [-6.4, 10.71, 24.62], [-8.44, 12.67, 6.79], [-10.55, 10.55, 6.52], [-10.54, 10.56, 9.45], [-8.44, 12.66, 9.58], [-8.44, 12.66, 12.5], [-6.33, 14.78, 12.5], [-6.33, 14.78, 15.48], [-8.44, 12.66, 15.48], [-8.44, 12.66, 18.47], [-6.33, 14.78, 18.47], [-10.5, 10.6, 21.38], [-8.4, 12.71, 21.38], [-8.27, 12.83, 24.19], [-10.44, 10.66, 24.23], [-4.22, 4.22, 6.79], [-2.11, 6.33, 6.52], [-2.1, 6.34, 9.45], [-4.22, 4.22, 9.58], [0.0, 8.44, 12.5], [-2.11, 6.33, 12.5], [-2.11, 6.33, 15.48], [-4.22, 4.22, 15.48], [0.0, 8.44, 18.47], [-2.11, 6.33, 18.47], [-2.1, 6.34, 21.37], [-4.21, 4.23, 21.41], [-4.15, 4.28, 24.84], [-2.05, 6.38, 24.17], [-4.22, 8.44, 6.79], [-6.33, 6.33, 6.52], [-6.32, 6.34, 9.45], [-4.22, 8.44, 9.58], [-4.22, 8.44, 12.5], [-2.11, 10.55, 12.5], [-2.11, 10.55, 15.48], [-4.22, 8.44, 15.48], [-4.22, 8.44, 18.47], [-2.11, 10.55, 18.47], [-2.14, 10.48, 21.47], [-4.31, 8.45, 21.47], [-4.27, 8.09, 24.41], [-2.29, 10.36, 24.61], [-12.66, 12.67, 6.79], [-10.55, 14.77, 6.52], [-10.54, 14.78, 9.45], [-12.66, 12.66, 9.58], [4.22, 4.22, 12.5], [2.11, 2.11, 12.5], [2.11, 2.11, 15.48], [0.0, 0.0, 15.48], [4.22, 4.22, 18.47], [2.11, 2.11, 18.47], [2.12, 2.13, 21.45], [-0.01, 0.03, 21.49], [-12.5, 12.69, 24.64], [-10.39, 14.7, 24.62], [0.01, 4.22, 6.79], [-2.11, 2.11, 6.52], [-2.1, 2.12, 9.45], [0.0, 4.22, 9.58], [0.0, 4.22, 12.5], [2.11, 6.33, 12.5], [2.11, 6.33, 15.48], [0.0, 4.22, 15.48], [0.0, 4.22, 18.47], [2.11, 6.33, 18.47], [2.04, 6.3, 21.47], [0.01, 4.13, 21.47], [-0.34, 4.16, 24.41], [1.93, 6.14, 24.61], [-10.77, 14.32, 44.67], [-6.77, 10.32, 44.67], [-8.4, 12.7, 43.89], [-4.42, 10.35, 43.58], [-8.2, 10.74, 43.58], [-10.35, 12.89, 43.58], [-10.2, 10.9, 43.61], [-8.49, 8.96, 42.63], [-12.14, 12.61, 42.63], [-7.48, 11.18, 41.81], [-9.91, 13.62, 41.8], [-5.65, 9.12, 41.57], [-7.34, 13.76, 41.22], [-11.7, 13.58, 40.92], [-7.51, 9.4, 40.93], [-7.28, 7.49, 40.4], [-11.61, 11.88, 39.9], [-9.21, 9.48, 39.9], [-10.79, 14.25, 39.27], [-6.85, 10.32, 39.27], [-8.82, 12.28, 38.88], [-4.33, 10.42, 38.24], [-8.55, 10.41, 38.24], [-10.68, 12.54, 38.24], [-10.41, 10.68, 37.61], [-8.44, 8.71, 37.22], [-12.38, 12.64, 37.22], [-7.63, 11.08, 36.6], [-10.02, 13.48, 36.61], [-5.65, 9.12, 36.21], [-7.5, 13.59, 35.57], [-11.71, 13.58, 35.58], [-7.51, 9.38, 35.58], [-7.25, 7.51, 34.94], [-11.6, 11.87, 34.55], [-9.21, 9.48, 34.55], [-10.79, 14.25, 33.93], [-6.85, 10.32, 33.94], [-8.82, 12.28, 33.54], [-4.33, 10.42, 32.91], [-8.55, 10.41, 32.91], [-10.68, 12.54, 32.91], [-10.41, 10.68, 32.27], [-8.32, 8.69, 31.92], [-12.4, 12.77, 31.92], [-7.64, 11.08, 31.25], [-10.01, 13.45, 31.25], [-5.59, 9.2, 30.84], [-7.64, 13.45, 29.93], [0.95, 0.95, 30.25], [-7.47, 9.37, 30.25], [-7.05, 7.59, 29.48], [-11.81, 11.85, 29.36], [-9.24, 9.28, 29.36], [-10.7, 14.03, 28.56], [-7.06, 10.39, 28.56], [-9.0, 12.09, 27.57], [2.0, 4.01, 27.57], [-8.84, 10.1, 27.61], [-10.99, 12.26, 27.61], [-6.59, 14.5, 27.48], [-8.46, 8.65, 26.54], [-12.45, 12.63, 26.54], [-4.44, 7.99, 44.67], [-0.44, 3.99, 44.67], [-2.06, 6.37, 43.89], [1.92, 4.02, 43.58], [-1.87, 4.41, 43.58], [-4.02, 6.56, 43.58], [-3.86, 4.57, 43.61], [-2.16, 2.62, 42.63], [-5.81, 6.28, 42.63], [-1.15, 4.85, 41.81], [-3.58, 7.28, 41.8], [0.68, 2.78, 41.57], [-1.0, 7.42, 41.22], [-5.37, 7.25, 40.92], [-1.18, 3.07, 40.93], [-0.95, 1.15, 40.4], [-5.28, 5.55, 39.9], [-2.88, 3.15, 39.9], [-4.46, 7.92, 39.27], [-0.52, 3.99, 39.27], [-2.48, 5.95, 38.88], [2.0, 4.09, 38.24], [-2.22, 4.08, 38.24], [-4.35, 6.21, 38.24], [-4.08, 4.34, 37.61], [-2.1, 2.38, 37.22], [-6.05, 6.31, 37.22], [-1.29, 4.75, 36.6], [-3.68, 7.15, 36.61], [0.68, 2.78, 36.21], [-1.17, 7.25, 35.57], [-5.38, 7.25, 35.58], [-1.18, 3.05, 35.58], [-0.91, 1.18, 34.94], [-5.27, 5.54, 34.55], [-2.88, 3.15, 34.55], [-4.46, 7.92, 33.93], [-0.52, 3.99, 33.94], [-2.48, 5.95, 33.54], [2.0, 4.09, 32.91], [-2.22, 4.08, 32.91], [-4.35, 6.21, 32.91], [-4.08, 4.34, 32.27], [-2.12, 2.45, 31.76], [-5.98, 6.3, 31.75], [-1.27, 4.83, 31.33], [-3.59, 7.16, 31.33], [0.77, 2.84, 30.84], [-1.05, 7.38, 30.22], [-5.21, 7.34, 30.21], [-1.09, 3.21, 30.21], [-0.84, 1.38, 29.48], [-5.04, 5.79, 28.92], [-2.64, 3.39, 28.92], [-3.97, 8.11, 28.88], [-0.32, 4.46, 28.88], [-2.05, 6.38, 27.98], [-4.42, 10.42, 27.57], [-1.78, 4.49, 27.5], [-3.94, 6.64, 27.5], [-3.61, 4.82, 26.69], [-0.46, 4.07, 26.27], [-4.36, 7.96, 26.27]], "largest_force_eV_per_A": 0.076}, "notes_on_the_results": {"warnings": ["In the slab of BaSb₂O₆, the elements' potentials have shifted from the bulk's by amounts that differ by 0.39 eV, and their mean places its edges.", "The joined cell has rearranged, moving an atom of O in BaSb₂O₆ by 2.4 Å, and another search could end elsewhere."]}, "run_times": ["structure search with the learned potential PET-MAD and D3 (210 atoms): 782 s on 16 vCPUs (AMD EPYC).", "r²SCAN+rVV10 potentials and edges of a bulk crystal in our DFT code, 2 runs (2 to 9 atoms): 4 to 5 s each on 16 vCPUs (AMD EPYC).", "HSE06 band edges of a bulk crystal in our DFT code, 2 runs (2 to 9 atoms): 6 to 8 s each on 16 vCPUs (AMD EPYC).", "r²SCAN+rVV10 relaxation of a slab in our DFT code, 3 runs (84 to 210 atoms): 56 to 1,489 s each on 16 vCPUs (AMD EPYC, Intel Xeon).", "r²SCAN+rVV10 single point of a slab in our DFT code, 3 runs (84 to 210 atoms): 33 to 424 s each on 16 vCPUs (AMD EPYC, Intel Xeon)."]}